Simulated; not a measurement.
{"series": "Diffusion of V along the Σ11 (113)[1-10] symmetric tilt boundary of metals", "what_changes": "the host", "about": "These values are gathered from the members' own records, and the series may have further members that aren't given here. A pair of members is compared in the methods that have both. The methods disagree on it if two put it in opposite orders, each by more than any stated margin, and it's otherwise too close to tell if one is within that margin. Signs are counted likewise. A percentage is null where the mean size is within the margin. Agreement between methods doesn't show that they're right.", "quantities": [{"quantity": "activation energy in the easiest direction, in eV", "methods_and_checks": ["r²SCAN forms and saddles in the DFT code, from a learned potential's search, with the other methods as single points on those structures, scaled to their own lattices. They're at 0 K, with one defect in a small periodic cell. Each activation energy counts from the lowest state in its own cell, so a boundary that binds the mover can have a higher one than the crystal and still carry more. H, B, C, N and O were made to travel only as interstitials. This sort missed its lab check, of activation energies in metals. Differences between guests in one metal were off by 0.41 eV, or 148% of their measured size. Differences between metals' self-diffusion were off by 0.50 eV, or 54% of their measured size. Most guests' measurements are of the triple product, which includes segregation, and were compared with the route's top over the guest in the perfect crystal. The median of three of our higher-energy boundaries stood for a polycrystal. Each was taken in its easiest direction, though a real polycrystal needs the harder ones too."], "members": [{"member": "Cu (fcc)", "r²SCAN": 1.39, "PBEsol": 1.46, "RPBE": 1.19}, {"member": "Rh (fcc)", "r²SCAN": 2.48, "PBEsol": 2.7, "RPBE": 2.29}, {"member": "Ir (fcc)", "r²SCAN": 2.74, "PBEsol": 3.0, "RPBE": 2.57}], "agreement": {"margin": 0.05, "all methods": {"on_each_member's_sign": {"agree": 3, "disagree": 0}, "on_each_pair's_order": {"agree": 3, "disagree": 0}}, "PBEsol against r²SCAN": {"on_each_member's_sign": {"agree": 3, "disagree": 0}, "on_each_pair's_order": {"agree": 3, "disagree": 0}, "mean_difference": 0.183, "mean_absolute_difference_as_percent_of_the_mean_size": 8.3, "mean_absolute_difference_in_changes_between_members_as_percent_of_their_mean_size": 14.1}, "RPBE against r²SCAN": {"on_each_member's_sign": {"agree": 3, "disagree": 0}, "on_each_pair's_order": {"agree": 3, "disagree": 0}, "mean_difference": -0.187, "mean_absolute_difference_as_percent_of_the_mean_size": 8.5, "mean_absolute_difference_in_changes_between_members_as_percent_of_their_mean_size": 2.2}}}, {"quantity": "segregation energy of the lowest state, in eV (negative where it's bound)", "methods_and_checks": ["r²SCAN forms and saddles in the DFT code, from a learned potential's search, with the other methods as single points on those structures, scaled to their own lattices. They're at 0 K, with one defect in a small periodic cell. Each activation energy counts from the lowest state in its own cell, so a boundary that binds the mover can have a higher one than the crystal and still carry more. H, B, C, N and O were made to travel only as interstitials. This sort missed its lab check, of activation energies in metals. Differences between guests in one metal were off by 0.41 eV, or 148% of their measured size. Differences between metals' self-diffusion were off by 0.50 eV, or 54% of their measured size. Most guests' measurements are of the triple product, which includes segregation, and were compared with the route's top over the guest in the perfect crystal. The median of three of our higher-energy boundaries stood for a polycrystal. Each was taken in its easiest direction, though a real polycrystal needs the harder ones too."], "members": [{"member": "Cu (fcc)", "r²SCAN": -0.1, "PBEsol": -0.08, "RPBE": -0.06}, {"member": "Rh (fcc)", "r²SCAN": -0.04, "PBEsol": -0.04, "RPBE": -0.03}, {"member": "Ir (fcc)", "r²SCAN": 0.0, "PBEsol": -0.01, "RPBE": -0.01}], "agreement": {"margin": 0.05, "all methods": {"on_each_member's_sign": {"agree": 1, "disagree": 0, "too_close_to_tell": 2}, "on_each_pair's_order": {"agree": 0, "disagree": 0, "too_close_to_tell": 3}}, "PBEsol against r²SCAN": {"on_each_member's_sign": {"agree": 1, "disagree": 0, "too_close_to_tell": 2}, "on_each_pair's_order": {"agree": 1, "disagree": 0, "too_close_to_tell": 2}, "mean_difference": 0.00333, "mean_absolute_difference_as_percent_of_the_mean_size": null, "mean_absolute_difference_in_changes_between_members_as_percent_of_their_mean_size": 30.0}, "RPBE against r²SCAN": {"on_each_member's_sign": {"agree": 1, "disagree": 0, "too_close_to_tell": 2}, "on_each_pair's_order": {"agree": 0, "disagree": 0, "too_close_to_tell": 3}, "mean_difference": 0.0133, "mean_absolute_difference_as_percent_of_the_mean_size": null, "mean_absolute_difference_in_changes_between_members_as_percent_of_their_mean_size": 50.0}}}, {"quantity": "activation energy in the easiest direction less the perfect crystal's, in eV", "methods_and_checks": ["r²SCAN forms and saddles in the DFT code, from a learned potential's search, with the other methods as single points on those structures, scaled to their own lattices. They're at 0 K, with one defect in a small periodic cell. Each activation energy counts from the lowest state in its own cell, so a boundary that binds the mover can have a higher one than the crystal and still carry more. H, B, C, N and O were made to travel only as interstitials. This sort missed its lab check, of activation energies in metals. Differences between guests in one metal were off by 0.41 eV, or 148% of their measured size. Differences between metals' self-diffusion were off by 0.50 eV, or 54% of their measured size. Most guests' measurements are of the triple product, which includes segregation, and were compared with the route's top over the guest in the perfect crystal. The median of three of our higher-energy boundaries stood for a polycrystal. Each was taken in its easiest direction, though a real polycrystal needs the harder ones too."], "members": [{"member": "Cu (fcc)", "r²SCAN": -0.51, "PBEsol": -0.57, "RPBE": -0.46}, {"member": "Rh (fcc)", "r²SCAN": -1.05, "PBEsol": -1.21, "RPBE": -1.0}, {"member": "Ir (fcc)", "r²SCAN": -1.61, "PBEsol": -1.72, "RPBE": -1.54}], "agreement": {"margin": 0.05, "all methods": {"on_each_member's_sign": {"agree": 3, "disagree": 0}, "on_each_pair's_order": {"agree": 3, "disagree": 0}}, "PBEsol against r²SCAN": {"on_each_member's_sign": {"agree": 3, "disagree": 0}, "on_each_pair's_order": {"agree": 3, "disagree": 0}, "mean_difference": -0.11, "mean_absolute_difference_as_percent_of_the_mean_size": 10.4, "mean_absolute_difference_in_changes_between_members_as_percent_of_their_mean_size": 9.1}, "RPBE against r²SCAN": {"on_each_member's_sign": {"agree": 3, "disagree": 0}, "on_each_pair's_order": {"agree": 3, "disagree": 0}, "mean_difference": 0.0567, "mean_absolute_difference_as_percent_of_the_mean_size": 5.4, "mean_absolute_difference_in_changes_between_members_as_percent_of_their_mean_size": 1.8}}}, {"quantity": "activation energy of that mover's dilute flux in the easiest direction less the perfect crystal's, in eV (with the segregation energy counted)", "methods_and_checks": ["r²SCAN forms and saddles in the DFT code, from a learned potential's search, with the other methods as single points on those structures, scaled to their own lattices. They're at 0 K, with one defect in a small periodic cell. Each activation energy counts from the lowest state in its own cell, so a boundary that binds the mover can have a higher one than the crystal and still carry more. H, B, C, N and O were made to travel only as interstitials. This sort missed its lab check, of activation energies in metals. Differences between guests in one metal were off by 0.41 eV, or 148% of their measured size. Differences between metals' self-diffusion were off by 0.50 eV, or 54% of their measured size. Most guests' measurements are of the triple product, which includes segregation, and were compared with the route's top over the guest in the perfect crystal. The median of three of our higher-energy boundaries stood for a polycrystal. Each was taken in its easiest direction, though a real polycrystal needs the harder ones too."], "members": [{"member": "Cu (fcc)", "r²SCAN": -0.61, "PBEsol": -0.65, "RPBE": -0.53}, {"member": "Rh (fcc)", "r²SCAN": -1.09, "PBEsol": -1.25, "RPBE": -1.03}, {"member": "Ir (fcc)", "r²SCAN": -1.61, "PBEsol": -1.73, "RPBE": -1.54}], "agreement": {"margin": 0.05, "all methods": {"on_each_member's_sign": {"agree": 3, "disagree": 0}, "on_each_pair's_order": {"agree": 3, "disagree": 0}}, "PBEsol against r²SCAN": {"on_each_member's_sign": {"agree": 3, "disagree": 0}, "on_each_pair's_order": {"agree": 3, "disagree": 0}, "mean_difference": -0.107, "mean_absolute_difference_as_percent_of_the_mean_size": 9.7, "mean_absolute_difference_in_changes_between_members_as_percent_of_their_mean_size": 12.0}, "RPBE against r²SCAN": {"on_each_member's_sign": {"agree": 3, "disagree": 0}, "on_each_pair's_order": {"agree": 3, "disagree": 0}, "mean_difference": 0.07, "mean_absolute_difference_as_percent_of_the_mean_size": 6.3, "mean_absolute_difference_in_changes_between_members_as_percent_of_their_mean_size": 2.0}}}]}